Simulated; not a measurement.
{"material": "P2/c GdTaO₄(001) on Cmcm Gd₃NbO₇(010)", "family": "junctions of semiconductors and insulators", "design": {"substrate": "Gd3NbO7", "film": "GdTaO4", "fit": 1}, "method": "One abrupt interface between two stoichiometric slabs in vacuum, at 0 K, with the film strained to the substrate. Indices are on the axes of each space group's standard setting. Each crystal was relaxed beforehand in r²SCAN+rVV10 in VASP. The learned potential PET-MAD ranked its faces and endings, and with D3 chose the arrangement, and but for magnetic metals and some other magnets set the film's thinning and inner displacements and each slab's far face, which DFT holds as they are. r²SCAN+rVV10 in our DFT code (PAW, 480 eV, dipole correction) relaxed up to 6 Å on each side of the interface, and the same atoms of each slab alone, for up to three pairs of endings. The values are those of the pair with the highest work of separation less the cost of its two cuts, which is the potential's less what the bare slabs gain in DFT. Band edges are those of the unstrained bulk crystals in HSE06, plus any spin–orbit shift from r²SCAN in VASP, lined up by the atoms' potentials in each slab's middle, and followed to the interface along any field there.", "check_against_measurements": {"summary": "The valence offsets were compared with published measurements on 103 pairs, whatever face was measured, and the conduction offsets on 40, many of them derived from measured gaps. They were 0.91 and 0.93 eV off (root mean square). Half of the valence offsets were within 0.38 eV, but 19 missed by over 1 eV, and the worst by 3.9 eV. Sorted afterwards, those with a face that is said to be made neutral by a partly filled plane, or with a warning of a field, did no better than predicting no change, and those with a gap of over 6 eV were about 1.2 eV off. The work and the dipole are unchecked. About a fifth of the library was added after this comparison: most of its magnets, ordered alloys and semimetals, every crystal of over 24 atoms, and those with Pr, Nd or a noble gas.", "properties": {"valence offset": {"bar": "missed, with a mean error in a change of 0.92 eV, against a bar of 0.35 and 1.76 for predicting no change", "least_change_taken_as_resolved": "0.95 eV"}, "conduction offset": {"bar": "missed, with a mean error in a change of 0.70 eV, against a bar of 0.35 and 1.42 for predicting no change", "least_change_taken_as_resolved": "0.95 eV"}}}, "known_limit": "Where our DFT code holds a lanthanide's 4f shell in the core, it uses pslibrary's PAW files with an added f projector. That projector was set by agreement with VASP, so a repeat in VASP isn't wholly independent.", "warnings": ["The 4f electrons of Gd are held in the core, as for a trivalent atom, by pslibrary's PAW files with an added f projector that was set by agreement with VASP.", "Nothing tests how far the two crystals would react in time, or whether this interface could be grown. Other faces, endings or oxygen contents can give very different values."], "caution": "Some of these results are doubtful; see the notes after them.", "substrate": {"formula": "Gd3NbO7", "space_group": "Cmcm", "lattice_lengths_A": [7.429, 10.543, 7.512], "face": "(010)", "cells_in_the_ending": 1, "outer_planes_before_relaxing": "O, Gd₂ at 1.4 Å, O₅ at 2.5 Å (the cut goes through a plane of O₆, and leaves it partly filled, with O)", "on_the_relaxed_bare_face": "each element's outermost atom lies at a depth of 0.0 Å for O, 1.3 Å for Gd and 3.6 Å for Nb", "hse06_gap_eV": 4.26, "r2scan_rvv10_gap_without_spin_orbit_coupling_eV": 3.24, "spin_orbit_coupling_included": true, "bare_ionisation_energy_eV": 6.92, "bare_electron_affinity_eV": 2.66}, "film": {"formula": "GdTaO4", "space_group": "P2/c", "lattice_lengths_A": [5.141, 5.462, 5.326], "face": "(001)", "cells_in_the_ending": 1, "outer_planes_before_relaxing": "O, O at 0.5 Å, GdTa at 1.3 Å, O at 2.1 Å (the cut goes through a plane of O₂, and leaves it partly filled, with O)", "on_the_relaxed_bare_face": "each element's outermost atom lies at a depth of 0.0 Å for O, 1.0 Å for Gd and 1.1 Å for Ta", "note": "The lattice lengths are the unstrained crystal's, and the bare levels the strained film's.", "hse06_gap_eV": 5.6, "r2scan_rvv10_gap_without_spin_orbit_coupling_eV": 4.54, "spin_orbit_coupling_included": true, "bare_ionisation_energy_eV": 8.48, "bare_electron_affinity_eV": 2.88}, "fit": "2 cells of GdTaO₄(001) on 1 of Gd₃NbO₇(010), with [1-10] along [100], in 55.8 Å² and 172 atoms; the film is strained by +2.8% and −3.3% in the plane and +0.2% along its normal", "values": {"valence_offset_eV": -0.98, "conduction_offset_eV": 0.36, "work_of_separation_J_per_m2": 1.5, "shortest_distance_across_A": 2.12, "interface_dipole_eV": 0.58, "alignment": "straddling (type I), with the lower conduction edge in Gd₃NbO₇ and the higher valence edge in Gd₃NbO₇"}, "standard_errors": {}, "definitions": {"valence_offset_eV": "The film's valence edge less the substrate's.", "conduction_offset_eV": "The film's conduction edge less the substrate's.", "work_of_separation_J_per_m2": "The energy to part the interface into two relaxed slabs, with the film still strained.", "shortest_distance_across_A": "The shortest distance between an atom of the substrate and one of the film.", "interface_dipole_eV": "How far joining raises the film's levels against the substrate's, from where a common vacuum level puts them."}, "search": ["the learned potential PET-MAD, with D3's dispersion, relaxed 32 placings, and has a work of separation of 1.55 J/m² for this one", "Gd₃NbO₇ ends, before relaxing and in one cell of its face, in O, Gd₂ at 1.4 Å, O₅ at 2.5 Å (the cut goes through a plane of O₆, and leaves it partly filled, with O)", "GdTaO₄ ends, before relaxing and in one cell of its face, in O, O at 0.5 Å, GdTa at 1.3 Å, O at 2.1 Å (the cut goes through a plane of O₂, and leaves it partly filled, with O)", "the potential has no spin, and was given Y in place of Gd"], "other_endings": [], "bonding": "shortest distance across 2.12 Å (Ta–O, the film's atom first); contacts within 1.17 times their covalent radii and 0.7 Å of both atoms' shortest: Ta–O 1.8 per nm² at 2.12 Å, O–Gd 3.6 per nm² at 2.20–2.33 Å, Gd–O 1.8 per nm² at 2.39 Å", "structure": {"cell_A": [[7.429, 0.0, 0.0], [0.0, 7.512, 0.0], [0.0, 0.0, 56.0]], "symbols": "O Gd Gd O O O O O O Gd Gd Nb Nb O O O O O O O Gd Gd Gd Gd O O O O O O O Gd Gd Nb Nb O O O O O O O Gd Gd Gd Gd O O O O O O O Gd Gd Nb Nb O O O O O O O Gd Gd Gd Gd O O O O O O O Gd Gd Nb Nb O O O O O O Gd Gd O O O Gd Ta O O O O Gd Ta O O O O Gd Ta O O O O Gd Ta O O O O Gd Ta O O O O Gd Ta O O O O Gd Ta O O O O Gd Ta O O O O Gd Ta O O O O Gd Ta O O O O Gd Ta O O O O Gd Ta O O O O Gd Ta O O O O Gd Ta O O", "substrate_atoms": 88, "positions_from_the_learned_potential_A": [[7.34, 5.63, 7.45], [5.76, 5.65, 8.78], [1.55, 5.61, 8.71], [3.64, 5.62, 9.48], [5.79, 0.14, 9.81], [5.8, 3.64, 9.77], [1.54, 0.11, 9.71], [1.53, 3.6, 9.73], [7.4, 5.63, 10.36], [3.73, 3.89, 11.03], [3.46, 7.41, 10.98], [7.41, 3.69, 10.89], [7.36, 0.06, 10.91], [7.43, 1.88, 11.67], [1.55, 7.33, 12.27], [1.43, 4.0, 12.3], [6.2, 7.24, 12.42], [5.97, 3.97, 12.32], [3.72, 1.88, 12.08], [3.73, 5.66, 12.34], [1.72, 1.89, 13.38], [5.71, 1.87, 13.37], [1.94, 5.66, 13.73], [5.48, 5.61, 13.76], [0.0, 1.88, 14.75], [0.0, 5.63, 14.82], [2.26, 0.24, 14.88], [2.26, 3.52, 14.88], [5.17, 0.24, 14.88], [5.17, 3.52, 14.88], [3.71, 5.63, 15.48], [0.0, 3.76, 16.18], [0.0, 0.0, 16.18], [3.71, 3.76, 16.18], [3.71, 0.0, 16.18], [3.71, 1.88, 16.88], [5.17, 7.27, 17.49], [5.17, 3.99, 17.49], [2.26, 7.27, 17.49], [2.26, 3.99, 17.49], [0.0, 1.88, 17.55], [0.0, 5.63, 17.62], [5.44, 1.88, 18.63], [1.99, 1.88, 18.63], [5.7, 5.63, 19.01], [1.72, 5.63, 19.01], [3.71, 1.88, 20.02], [3.71, 5.63, 20.09], [5.97, 0.24, 20.15], [5.97, 3.52, 20.15], [1.46, 0.24, 20.15], [1.46, 3.52, 20.15], [0.0, 5.63, 20.76], [3.71, 3.76, 21.45], [3.71, 0.0, 21.45], [0.0, 3.76, 21.45], [0.0, 0.0, 21.45], [0.0, 1.88, 22.15], [1.46, 7.27, 22.76], [1.46, 3.99, 22.76], [5.97, 7.27, 22.76], [5.97, 3.99, 22.76], [3.71, 1.88, 22.82], [3.71, 5.63, 22.89], [1.77, 1.89, 23.84], [5.63, 1.85, 23.94], [2.01, 5.67, 24.26], [5.42, 5.61, 24.28], [0.04, 1.76, 25.18], [0.01, 5.64, 25.48], [2.59, 0.3, 25.16], [2.18, 3.54, 25.34], [5.25, 0.16, 25.38], [5.2, 3.5, 25.5], [3.68, 5.62, 26.01], [0.19, 3.59, 26.42], [7.12, 0.07, 26.64], [3.66, 3.84, 26.87], [3.63, 7.49, 26.74], [3.63, 1.88, 27.35], [5.22, 7.45, 27.96], [4.93, 4.0, 28.22], [1.97, 7.38, 27.71], [2.02, 3.87, 27.93], [7.3, 1.92, 27.87], [5.38, 1.97, 28.96], [1.82, 1.78, 28.88], [3.62, 1.98, 30.39], [4.35, 2.72, 48.55], [3.74, 6.31, 48.36], [2.2, 2.52, 47.47], [2.11, 6.32, 47.48], [5.69, 0.8, 46.77], [2.39, 0.47, 46.43], [4.06, 2.77, 45.94], [0.67, 2.3, 45.68], [4.3, 0.71, 44.86], [0.71, 0.59, 44.87], [2.74, 4.37, 44.07], [2.23, 1.0, 43.67], [4.64, 2.65, 43.42], [4.14, 6.84, 43.0], [2.59, 2.94, 42.24], [2.43, 6.8, 42.22], [6.12, 1.35, 41.45], [2.89, 0.78, 40.98], [0.75, 7.06, 40.83], [1.24, 2.73, 40.36], [4.76, 1.15, 39.57], [1.21, 1.04, 39.58], [6.93, 1.01, 38.8], [2.68, 1.46, 38.33], [1.41, 6.83, 38.18], [4.59, 7.29, 37.7], [3.04, 3.39, 36.94], [2.88, 7.26, 36.92], [2.85, 5.56, 36.14], [3.31, 1.26, 35.7], [1.18, 7.51, 35.56], [1.63, 3.22, 35.07], [5.18, 1.63, 34.21], [1.64, 1.5, 34.31], [7.39, 1.55, 33.44], [3.1, 1.96, 33.09], [1.91, 7.26, 33.02], [5.06, 0.43, 32.23], [3.51, 3.99, 31.68], [3.2, 0.26, 31.59], [3.5, 6.09, 30.93], [1.5, 0.52, 30.61], [0.63, 6.48, 48.55], [0.03, 2.55, 48.36], [5.91, 6.28, 47.47], [5.83, 2.56, 47.48], [1.97, 4.56, 46.77], [6.1, 4.22, 46.43], [0.34, 6.52, 45.94], [4.39, 6.05, 45.68], [0.59, 4.47, 44.86], [4.43, 4.34, 44.87], [6.46, 0.61, 44.07], [5.94, 4.75, 43.67], [0.93, 6.41, 43.42], [0.43, 3.08, 43.0], [6.31, 6.69, 42.24], [6.15, 3.05, 42.22], [2.4, 5.11, 41.45], [6.61, 4.54, 40.98], [4.46, 3.31, 40.83], [4.95, 6.49, 40.36], [1.04, 4.91, 39.57], [4.92, 4.79, 39.58], [3.21, 4.76, 38.8], [6.4, 5.22, 38.33], [5.12, 3.08, 38.18], [0.87, 3.53, 37.7], [6.76, 7.14, 36.94], [6.59, 3.5, 36.92], [6.56, 1.81, 36.14], [7.0, 5.04, 35.74], [4.92, 3.72, 35.51], [5.35, 6.98, 35.03], [1.51, 5.39, 34.33], [5.37, 5.25, 34.34], [3.66, 5.22, 33.57], [6.92, 5.66, 33.2], [5.51, 3.62, 32.78], [1.42, 4.1, 32.24], [7.19, 7.46, 31.78], [7.07, 4.03, 31.65], [6.89, 2.49, 30.59], [6.82, 5.47, 30.59]], "relaxed_positions_A": [[7.34, 5.63, 7.45], [5.76, 5.65, 8.78], [1.55, 5.61, 8.71], [3.64, 5.62, 9.48], [5.79, 0.14, 9.81], [5.8, 3.64, 9.77], [1.54, 0.11, 9.71], [1.53, 3.6, 9.73], [7.4, 5.63, 10.36], [3.73, 3.89, 11.03], [3.46, 7.41, 10.98], [7.41, 3.69, 10.89], [7.36, 0.06, 10.91], [7.43, 1.88, 11.67], [1.55, 7.33, 12.27], [1.43, 4.0, 12.3], [6.2, 7.24, 12.42], [5.97, 3.97, 12.32], [3.72, 1.88, 12.08], [3.73, 5.66, 12.34], [1.72, 1.89, 13.38], [5.71, 1.87, 13.37], [1.94, 5.66, 13.73], [5.48, 5.61, 13.76], [0.0, 1.88, 14.75], [0.0, 5.63, 14.82], [2.26, 0.24, 14.88], [2.26, 3.52, 14.88], [5.17, 0.24, 14.88], [5.17, 3.52, 14.88], [3.71, 5.63, 15.48], [0.0, 3.76, 16.18], [0.0, 0.0, 16.18], [3.71, 3.76, 16.18], [3.71, 0.0, 16.18], [3.71, 1.88, 16.88], [5.17, 7.27, 17.49], [5.17, 3.99, 17.49], [2.26, 7.27, 17.49], [2.26, 3.99, 17.49], [0.0, 1.88, 17.55], [0.0, 5.63, 17.62], [5.44, 1.88, 18.63], [1.99, 1.88, 18.63], [5.7, 5.63, 19.01], [1.72, 5.63, 19.01], [3.71, 1.88, 20.02], [3.71, 5.63, 20.09], [5.97, 0.24, 20.15], [5.97, 3.52, 20.15], [1.46, 0.24, 20.15], [1.46, 3.52, 20.15], [0.0, 5.63, 20.76], [3.71, 3.76, 21.45], [3.71, 0.0, 21.45], [0.0, 3.76, 21.45], [0.0, 0.0, 21.45], [0.0, 1.88, 22.15], [1.46, 7.27, 22.76], [1.46, 3.99, 22.76], [5.97, 7.27, 22.76], [5.97, 3.99, 22.76], [3.71, 1.88, 22.82], [3.71, 5.63, 22.89], [1.76, 1.9, 23.86], [5.65, 1.86, 23.91], [2.01, 5.66, 24.3], [5.42, 5.6, 24.31], [0.02, 1.82, 25.27], [0.0, 5.64, 25.51], [2.51, 0.29, 25.25], [2.2, 3.54, 25.41], [5.22, 0.19, 25.41], [5.13, 3.49, 25.47], [3.7, 5.62, 26.08], [0.17, 3.62, 26.56], [7.19, 0.08, 26.66], [3.69, 3.81, 26.88], [3.67, 7.49, 26.78], [3.66, 1.87, 27.44], [5.26, 7.44, 28.0], [5.1, 3.95, 28.14], [2.04, 7.35, 27.81], [2.09, 3.88, 28.01], [7.36, 1.9, 28.0], [5.42, 1.95, 29.05], [1.88, 1.76, 28.99], [3.68, 1.96, 30.57], [4.36, 2.68, 48.79], [3.75, 6.27, 48.59], [2.21, 2.48, 47.71], [2.12, 6.28, 47.72], [5.7, 0.76, 47.0], [2.4, 0.43, 46.67], [4.07, 2.73, 46.18], [0.69, 2.26, 45.92], [4.31, 0.67, 45.1], [0.72, 0.55, 45.11], [2.75, 4.33, 44.3], [2.24, 0.96, 43.91], [4.65, 2.61, 43.66], [4.15, 6.8, 43.24], [2.6, 2.9, 42.48], [2.44, 6.76, 42.46], [6.13, 1.31, 41.69], [2.9, 0.74, 41.22], [0.76, 7.02, 41.07], [1.25, 2.69, 40.6], [4.77, 1.11, 39.81], [1.22, 1.0, 39.82], [6.94, 0.97, 39.04], [2.69, 1.42, 38.57], [1.42, 6.79, 38.42], [4.6, 7.25, 37.94], [3.05, 3.35, 37.17], [2.89, 7.22, 37.16], [2.86, 5.52, 36.38], [3.33, 1.21, 35.92], [1.2, 7.47, 35.77], [1.64, 3.16, 35.29], [5.2, 1.6, 34.43], [1.68, 1.45, 34.52], [7.43, 1.53, 33.64], [3.11, 1.94, 33.29], [1.94, 7.24, 33.21], [5.09, 0.41, 32.43], [3.56, 3.97, 31.85], [3.23, 0.27, 31.78], [3.54, 6.1, 31.11], [1.55, 0.5, 30.77], [0.64, 6.44, 48.79], [0.04, 2.51, 48.59], [5.92, 6.24, 47.71], [5.84, 2.52, 47.72], [1.98, 4.52, 47.0], [6.12, 4.18, 46.67], [0.35, 6.48, 46.18], [4.4, 6.01, 45.92], [0.6, 4.43, 45.1], [4.44, 4.3, 45.11], [6.47, 0.57, 44.3], [5.95, 4.71, 43.91], [0.94, 6.37, 43.66], [0.44, 3.04, 43.24], [6.32, 6.65, 42.48], [6.16, 3.01, 42.46], [2.41, 5.07, 41.69], [6.62, 4.5, 41.22], [4.47, 3.27, 41.07], [4.96, 6.45, 40.6], [1.05, 4.87, 39.81], [4.93, 4.75, 39.82], [3.22, 4.72, 39.04], [6.41, 5.18, 38.57], [5.13, 3.04, 38.42], [0.88, 3.49, 37.94], [6.77, 7.1, 37.17], [6.6, 3.46, 37.16], [6.57, 1.77, 36.38], [7.03, 4.99, 35.97], [4.94, 3.69, 35.75], [5.36, 6.93, 35.26], [1.54, 5.36, 34.54], [5.4, 5.2, 34.56], [3.7, 5.18, 33.77], [6.94, 5.61, 33.41], [5.54, 3.56, 33.03], [1.45, 4.07, 32.44], [7.22, 7.41, 31.95], [7.09, 3.93, 31.88], [6.91, 2.42, 30.79], [6.78, 5.35, 30.81]], "largest_force_eV_per_A": 0.031}, "notes_on_the_results": {"warnings": ["Gd₃NbO₇'s bare levels, and so the dipole, are those of its partly filled plane, and may be far from a real surface's. So may the line-up, where the crystals hardly bond.", "GdTaO₄'s bare levels, and so the dipole, are those of its partly filled plane, and may be far from a real surface's. So may the line-up, where the crystals hardly bond.", "The joined cell has rearranged, moving an atom of O in GdTaO₄ by 2.5 Å, and another search could end elsewhere."]}, "run_times": ["structure search with the learned potential PET-MAD and D3 (172 atoms): 373 s on 16 vCPUs (Intel Xeon).", "r²SCAN+rVV10 potentials and edges of a bulk crystal in our DFT code, 2 runs (12 to 22 atoms): 5 to 8 s each on 16 vCPUs (AMD EPYC).", "HSE06 band edges of a bulk crystal in our DFT code (22 atoms): 48 s on 60 vCPUs (AMD EPYC).", "HSE06 band edges of a bulk crystal in our DFT code (12 atoms): 31 s on 16 vCPUs (AMD EPYC).", "r²SCAN+rVV10 relaxation of a slab in our DFT code, 3 runs (84 to 172 atoms): 223 to 2,338 s each on 16 vCPUs (Intel Xeon).", "r²SCAN+rVV10 single point of a slab in our DFT code, 3 runs (84 to 172 atoms): 254 to 1,422 s each on 16 vCPUs (Intel Xeon)."]}